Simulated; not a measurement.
{"formula": "La2MnGa10", "space_group": "I4/mmm", "property": "Bader charges", "method": {"name": "r²SCAN, with Bader's analysis of the density", "program": "our DFT code", "known_error": "In our tests on over 100 crystals, our DFT code's and VASP's mean charges of an element differed by 0.01 e in the median, and by about 0.3 e at most, in perchlorates, where our DFT code's match a calculation with all the electrons."}, "notes": ["Sites are numbered by element in the order of the structure's list, and are given only where an element's atoms differ by 0.05 e or more.", "A Bader charge is not an oxidation state: in a salt it's usually smaller, and in an alloy it also counts how the atoms share the space.", "Our own script averages the atoms' charges, and gives any maximum of the density on a bond between two like atoms of a non-metal or metalloid to those atoms.", "Electrons between the atoms, as in an electride, count as an atom's unless the density has a maximum there.", "The remaining notes are on the crystal's structure and ground state.", "r²SCAN can give a metal moments that are too large, or that the real one lacks, and can choose the wrong order."], "caution": "The crystal's structure or ground state is in some doubt; see the notes after the results.", "values": {"mean_charges_e": {"La": 1.44, "Mn": 0.17, "Ga": -0.31}, "charges_of_unlike_sites_e": {"Ga1": -0.21, "Ga2": -0.44, "Ga3": -0.53, "Ga4": -0.18}, "mean_basin_volumes_Å3": {"La": 23.1, "Mn": 14.2, "Ga": 19.3}}, "structure": {"cell": {"a": 4.342, "c": 26.897}, "sites": [["La", "4e", 0, 0, 0.1458], ["Mn", "2a", 0, 0, 0], ["Ga", "4d", 0, 0.5, 0.25], ["Ga", "4e", 0, 0, 0.3022], ["Ga", "4e", 0, 0, 0.3932], ["Ga", "8g", 0, 0.5, 0.052]], "relaxed_in": "r²SCAN", "starting_structure": "a guess, made by putting other elements into another crystal's structure, and relaxing or resizing it with learned potentials"}, "ground_state": {"method": "r²SCAN", "program": "our DFT code", "energy_above_hull_meV_per_atom": 12, "magnetic_order": "ferromagnetic", "kind_of_order_is_decided_in_this_method": false}, "notes_on_the_results": {"notes": ["The remaining notes are on the crystal's structure and ground state.", "The magnetic order is undecided, since the lowest states are too close to rank with confidence."]}, "run_times": {"this_property": ["Our DFT code, r²SCAN single point with Bader charges (13 atoms, 576 k-points, spin-polarised): 30 s on 16 vCPUs (AMD EPYC)."]}}